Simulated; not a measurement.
{"formula": "Y2RuRh3Si4", "space_group": "P-4m2", "property": "orbital make-up of the electronic states", "method": {"name": "r²SCAN, with Löwdin's projections of the states", "program": "our DFT code", "known_error": "In our tests on 61 crystals, our DFT code and VASP agreed within 0.05 eV on a centre and 1 point on a share nine times in ten, but another choice of orbitals often changes a share by 10 to 60% of itself, and typically moves a centre by 0.1 eV, or by 0.3 for an early metal's d and 0.7 for a metal's p."}, "notes": ["Our DFT code projects the states on free atoms' orbitals, made orthogonal by Löwdin's method, and our own script averages over energy, so counts and shares are approximate.", "A shell's centre is the mean energy of the middle 80% of its filled states, over all its element's atoms, and its marks are the means around their 10% and 90% points. Its count includes its share of the bonds, so a formally empty shell has one too.", "Energies are from the Fermi level, and states are counted down to −12 eV, or −17 for Y 4d and Si 3p. A shell may have gaps between its marks, so its centre is a mean and needn't be a level. Weight in a distant band can pull a mark far out, and the centre too.", "Densities of states are of both spins, and are converged to about 5%, except beside narrow peaks and in dips. Those at the Fermi level are averaged over about 0.1 eV, so beside a steep edge they take in its tail.", "The rest of the states lies in shells that aren't named, such as most elements' outer s, or in no orbital, as between the atoms. Most metals' empty p shells aren't projected on, so their neighbours' counts and shares take in part of that weight.", "The d shell of Y is wide enough to take in part of the neighbours' states, so its weight in the filled states and at the Fermi level can be too high."], "structure": {"cell": {"a": 4.074, "c": 9.846}, "sites": [["Y", "2g", 0, 0.5, 0.2462], ["Ru", "1a", 0, 0, 0], ["Rh", "1b", 0.5, 0.5, 0], ["Rh", "1c", 0.5, 0.5, 0.5], ["Rh", "1d", 0, 0, 0.5], ["Si", "2g", 0, 0.5, 0.6268], ["Si", "2g", 0, 0.5, 0.878]], "relaxed_in": "r²SCAN", "starting_structure": "a guess, made by putting other elements into another crystal's structure, and relaxing or resizing it with learned potentials"}, "values": {"filled_shells": {"Y 4d": {"electrons_per_atom": 2.0, "centre_eV": -2.92, "lower_mark_eV": -7.9, "upper_mark_eV": -0.4}, "Ru 4d": {"electrons_per_atom": 7.5, "centre_eV": -2.72, "lower_mark_eV": -5.4, "upper_mark_eV": -1.0}, "Rh 4d": {"electrons_per_atom": 8.4, "centre_eV": -3.47, "lower_mark_eV": -5.7, "upper_mark_eV": -1.6}, "Si 3p": {"electrons_per_atom": 2.8, "centre_eV": -3.97, "lower_mark_eV": -6.5, "upper_mark_eV": -1.3}}, "states_at_the_fermi_level_per_eV_per_atom": 0.37, "mean_states_per_eV_per_atom_in_ranges_from_the_fermi_level": {"−1.5 to 0 eV": 0.47, "−0.3 to 0 eV": 0.32, "0 to 0.3 eV": 0.46, "0 to 1.5 eV": 0.45}, "shares_at_the_fermi_level_percent": {"Rh 4d": 28, "Y 4d": 27, "Si 3p": 20, "Ru 4d": 12, "the rest": 13}, "states_at_the_fermi_level_per_eV_per_atom_of_its_element": {"Y 4d": 0.49, "Ru 4d": 0.44, "Rh 4d": 0.35, "Si 3p": 0.18}}, "ground_state": {"method": "r²SCAN", "program": "our DFT code", "energy_above_hull_meV_per_atom": 2, "magnetic_order": "none"}, "notes_on_the_results": {"notes": ["Within 1.5 eV of the Fermi level the density of states, per eV and atom and averaged over about 0.1 eV, is highest (0.75) at the lower end of that range. Within 1.5 eV of the Fermi level it is lowest (0.32) at −0.15 eV."]}, "run_times": {"this_property": ["Our DFT code, r²SCAN single point with density of states (10 atoms, 324 k-points, 1,792-point k-mesh for the density of states): 31 s on 16 vCPUs (AMD EPYC)."]}}